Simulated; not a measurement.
{"formula": "MgTi2In2", "space_group": "P4/mbm", "property": "orbital make-up of the electronic states", "method": {"name": "r²SCAN, with Löwdin's projections of the states", "program": "our DFT code", "known_error": "In our tests on 61 crystals, our DFT code and VASP agreed within 0.05 eV on a centre and 1 point on a share nine times in ten, but another choice of orbitals often changes a share by 10 to 60% of itself, and typically moves a centre by 0.1 eV, or by 0.3 for an early metal's d and 0.7 for a metal's p."}, "notes": ["Our DFT code projects the states on free atoms' orbitals, made orthogonal by Löwdin's method, and our own script averages over energy, so counts and shares are approximate.", "A shell's centre is the mean energy of the middle 80% of its filled states, over all its element's atoms, and its marks are the means around their 10% and 90% points. Its count includes its share of the bonds, so a formally empty shell has one too.", "Energies are from the Fermi level, and states are counted down to −17 eV. A shell may have gaps between its marks, so its centre is a mean and needn't be a level. Weight in a distant band can pull a mark far out, and the centre too.", "Densities of states are of both spins, and are converged to about 5%, except beside narrow peaks and in dips. Those at the Fermi level are averaged over about 0.1 eV, so beside a steep edge they take in its tail.", "The rest of the states lies in shells that aren't named, such as most elements' outer s, or in no orbital, as between the atoms. Most metals' empty p shells aren't projected on, so their neighbours' counts and shares take in part of that weight.", "These states are calculated without spin–orbit coupling, which would split In 5p.", "The remaining notes are on the crystal's structure and ground state.", "r²SCAN can give a metal moments that are too large, or that the real one lacks, and can choose the wrong order."], "caution": "The crystal's structure or ground state is in some doubt; see the notes after the results.", "values": {"filled_shells": {"Ti 3d": {"electrons_per_atom": 3.0, "centre_eV": -1.07, "lower_mark_eV": -3.6, "upper_mark_eV": -0.2}, "In 5s": {"electrons_per_atom": 1.2, "centre_eV": -6.01, "lower_mark_eV": -8.1, "upper_mark_eV": -2.8}, "In 5p": {"electrons_per_atom": 2.7, "centre_eV": -2.54, "lower_mark_eV": -5.9, "upper_mark_eV": -0.7}}, "states_at_the_fermi_level_per_eV_per_atom": 0.57, "mean_states_per_eV_per_atom_in_ranges_from_the_fermi_level": {"−1.5 to 0 eV": 0.8, "−0.3 to 0 eV": 0.94, "0 to 0.3 eV": 0.47, "0 to 1.5 eV": 0.79}, "shares_at_the_fermi_level_percent": {"Ti 3d": 79, "In 5p": 13, "the rest": 7}, "states_at_the_fermi_level_per_eV_per_atom_of_its_element": {"Ti 3d": 1.13, "In 5s": 0.006, "In 5p": 0.19}}, "structure": {"cell": {"a": 7.701, "c": 3.509}, "sites": [["Mg", "2a", 0, 0, 0], ["Ti", "4h", 0.1674, 0.6674, 0.5], ["In", "4g", 0.3664, 0.8664, 0]], "relaxed_in": "r²SCAN", "starting_structure": "a guess, made by putting other elements into a structure that a learned potential had relaxed, and scaling its cell"}, "ground_state": {"method": "r²SCAN", "program": "our DFT code", "energy_above_hull_meV_per_atom": 167, "magnetic_order": "antiferromagnetic"}, "notes_on_the_results": {"notes": ["Within 1.5 eV of the Fermi level the density of states, per eV and atom and averaged over about 0.1 eV, is highest (1.38) at +1.30 eV. Within 1.5 eV of the Fermi level it is lowest (0.30) at +0.85 eV.", "The remaining notes are on the crystal's structure and ground state.", "The crystal's relaxation moved far from the starting structure."]}, "run_times": {"this_property": ["Our DFT code, r²SCAN single point with density of states (20 atoms, 5×5×5 k-mesh, 810-point k-mesh for the density of states, spin-polarised): 61 s on 16 vCPUs (AMD EPYC)."]}}